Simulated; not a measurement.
{"formula": "Tl3BiPo", "space_group": "P2_1/m", "property": "plasma frequency and Fermi velocity", "method": {"name": "r²SCAN+rVV10", "program": "The DFT code and BoltzTraP2 26.3.1", "known_error": "In our tests on 28 metals, its plasma frequencies missed the measured ones by 13% in the median and were mostly too high, most of all in the magnets Fe and FeSn, at 1.7 and 2.6 times the measured."}, "notes": ["BoltzTraP2 interpolated the bands from 9538 irreducible k-points. The sums over the Fermi surface are at 300 K, without spin–orbit coupling. The plasma frequency is Drude's, unscreened. All electrons are taken to have one mean free path λ, which isn't calculated. Correlations that make electrons heavier are left out.", "The remaining notes are on the crystal's structure and ground state.", "Nearly all the compounds of Po from which the hull is built are copies of like elements' compounds, so a missing competing phase is likelier than usual."], "caution": "Some of these results are doubtful; see the notes after them.", "values": {"plasma_frequency_eV": 0.93, "rms_fermi_velocity_1e5_m_per_s": 3.73, "resistivity_times_mean_free_path_1e-16_ohm_m2": 227, "lowest_plasma_frequency_eV": 0.81, "highest_plasma_frequency_eV": 1.03, "resistivity_times_mean_free_path_along_best_axis_1e-16_ohm_m2": 184, "resistivity_times_mean_free_path_along_worst_axis_1e-16_ohm_m2": 298}, "structure": {"cell": {"a": 7.142, "b": 4.689, "c": 10.343, "beta": 95.13}, "sites": [["Tl", "2e", -0.0049, 0.25, 0.2307], ["Tl", "2e", 0.2654, 0.25, 0.9351], ["Tl", "2e", 0.5044, 0.25, 0.3642], ["Bi", "2e", 0.1354, 0.25, 0.5416], ["Po", "2e", 0.6827, 0.25, 0.8302]], "relaxed_in": "r²SCAN+rVV10", "starting_structure": "a guess, made by putting other elements into another crystal's structure, with its cell estimated from like compounds, by learned potentials and a fit to DFT's volumes"}, "ground_state": {"method": "r²SCAN+rVV10", "program": "dft", "energy_above_hull_meV_per_atom": 27, "magnetic_order": "none"}, "notes_on_the_results": {"notes": ["The plasma frequency is 1.03 eV at 4° from the normal to the bc plane, 0.95 along b and 0.81 at 4° from c, with a root mean square of 0.93. On their own k-mesh, these sums have 0.083 states per eV and atom at the Fermi level.", "The resistivity times λ is 184 × 10⁻¹⁶ Ω m² at 3° from the normal to the bc plane, 227 along b and 298 at 3° from c, with a harmonic mean of 227.", "In this method it has few carriers, whose number rests on a slight overlap of the bands, so these figures are only rough.", "The remaining notes are on the crystal's structure and ground state.", "Spin–orbit coupling takes the ground state's density of states at the Fermi level from 0.08 to 0.18 per eV per atom."]}, "run_times": {"this_property": ["r²SCAN+rVV10 single point with band energies, 15 runs (10 atoms, 140 k-points): from 24 s (bands at 64 k-points) to 7.1 min (bands at 2,385 k-points) on 16 vCPUs (Intel Xeon), summing to 41 min.", "BoltzTraP2, band interpolation and Boltzmann transport, 4 runs (10 atoms, 3 bands): from 3 s (64 irreducible k-points) to 8 s (1,232 irreducible k-points) on 4 vCPUs (AMD EPYC), summing to 18 s.", "BoltzTraP2, band interpolation and Boltzmann transport, 2 runs (10 atoms, 3 bands): 27 s (3,348 irreducible k-points) and 4.9 min (9,538 irreducible k-points) on 32 vCPUs (AMD EPYC).", "Together these used 14 vCPU-hours."]}}